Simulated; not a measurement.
{"title": "Diffusion of Os through Ta₂AlC, as an interstitial", "series": ["Guests in Ta₂AlC, between the sites", "Os in conducting carbides, between the sites"], "method": "Plane-wave PAW DFT in our DFT code, in a neutral periodic cell of the ideal crystal, of fixed size, at 0 K, with no zero-point energy or spin–orbit coupling. The learned potential PET-OMat-S 1.0 proposed starting structures, and gives none of the values. r²SCAN relaxed them with quicker settings: a 2×2×2 k-mesh, a smearing of 0.2 eV, coarser grids, larger cores for a host's late metals, and plane waves that fade out around 390 eV. r²SCAN's energies are single points at those structures, on a 6×6×5 mesh (interpolated from a coarser one) with that cutoff at 570 eV and a search for lower electronic and magnetic states, and are extrapolated from a smearing of 0.1 eV to none. PBEsol, RPBE and optB86b-vdW gave single points on the coarse mesh, with spin only where r²SCAN has moments and with those structures stretched to each one's own lattice, and take r²SCAN's correction for the mesh. Tantalum has 13 valence electrons.", "search": "The potential found 22 forms and tried 68 paths between them. r²SCAN then made 18 relaxations, screened the saddles that could matter by single points, and made 16 climbing-image elastic bands, from bent starts. No saddle's vibrations were calculated. The search lets the guest push out a host atom that stays near, but adds no other defect to the ideal crystal. This is diffusion through the perfect lattice, while in a real film grain boundaries are often much faster.", "definitions": "The migration barrier is the highest saddle of the lowest path found on which the guest can travel without end, over the defect's lowest form. The highest saddle over the guest's own element is the solution energy plus the barrier. The guest comes from hexagonal close-packed Os. The host's formation energy takes its carbon from diamond. A relaxation volume is by how much the defect would swell the crystal at a fixed shape (which the bulk modulus also assumes), and directions are on the conventional cell's three axes.", "known_errors": "Interstitials' barriers in compounds haven't been checked against measurements. In tests, a final mesh 1.6 times as dense moved 9 barriers by 0.01 eV on average (0.4% of their size, and 0.03 eV at most), and 21 vacancies' formation energies by 0.03 eV on average (1.4% of their size, and 0.13 eV at most). Cells of twice the size moved 14 barriers by 0.09 eV on average (3.0% of their size, and 0.39 eV at most), and 12 vacancies' formation energies by 0.07 eV on average (2.3% of their size, and 0.29 eV at most). VASP in our DFT code's place moved 7 barriers by 0.01 eV on average (0.3% of their size, and 0.02 eV at most), and 4 vacancies' formation energies by 0.01 eV on average (0.3% of their size, and 0.02 eV at most). The search can miss a lower path or form. Of 53 routes that a test searched again, twice as hard and with other potentials, 4 ended with a saddle or a resting form over 0.1 eV lower, and 2 with one that much higher, by up to 23% of the barrier. ", "host": {"name": "Ta₂AlC", "structure": "layered MAX phase", "space_group": "P6_3/mmc (194)", "r²SCAN lattice constants, Å": [3.076, 3.076, 13.93], "r²SCAN bulk modulus, GPa": 205, "supercell": "128 sites, at least 12.3 Å from their images", "formation energy, eV per atom": {"r²SCAN": -0.62, "PBEsol": -0.58, "RPBE": -0.56, "optB86b-vdW": -0.57}, "r²SCAN mean Bader charges, e": {"Ta": 1.03, "Al": -0.08, "C": -1.97}}, "values": {"migration barrier, eV": {"r²SCAN": 0.65, "PBEsol": 0.63, "RPBE": 0.56, "optB86b-vdW": 0.62}, "solution energy, eV": {"r²SCAN": 1.64, "PBEsol": 1.83, "RPBE": 1.69, "optB86b-vdW": 1.69}, "highest saddle over the guest's own element, eV": {"r²SCAN": 2.29, "PBEsol": 2.46, "RPBE": 2.25, "optB86b-vdW": 2.31}, "directions": "That barrier is for travel within the (0 0 1) plane or any equivalent.", "migration barrier in all three dimensions (an upper bound), eV": {"r²SCAN": 7.14, "PBEsol": 6.95, "RPBE": 6.69, "optB86b-vdW": 6.83}, "agreement": "r²SCAN, PBEsol, RPBE and optB86b-vdW put the migration barrier from 0.56 to 0.65 eV, a spread of 14% of r²SCAN's value."}, "rates": {"about": "Each is log₁₀ of a rate in s⁻¹, as ν exp(−E/kT) with that functional's energy. ν is 2.8 THz, the frequency in a sine-shaped well of the limiting hop's r²SCAN height, length and mass. That leaves out the entropy and the number of equivalent hops, which can add two or more decades, and an error of 0.1 eV is 0.75 decades at 400 °C.", "one interstitial's passages over the highest saddle": {"100 °C": {"r²SCAN": 3.7, "PBEsol": 4.0, "RPBE": 4.9, "optB86b-vdW": 4.1}, "400 °C": {"r²SCAN": 7.6, "PBEsol": 7.7, "RPBE": 8.2, "optB86b-vdW": 7.8}, "800 °C": {"r²SCAN": 9.4, "PBEsol": 9.5, "RPBE": 9.8, "optB86b-vdW": 9.5}}}, "the lowest form, in r²SCAN": {"form": "The guest lies off the sites, 0.98 Å from the nearest. Empty or shared site: Al (1.0 Å from the guest). An atom of Al lies off the sites, 2.34 Å from the guest.", "guest's nearest atoms' distances, Å": {"Al": [2.34, 2.45, 2.54, 2.87], "Ta": [2.64, 2.64, 2.83, 2.83]}, "guest's moment, μB": 0.0, "relaxation volume, Å³": 12.6, "atoms around the guest (x y z from it, Å)": "Al 1.54 -1.76 0.00; Al -1.54 1.91 0.00; Al 1.79 1.80 0.00; Ta -1.37 -0.04 2.26; Ta -1.37 -0.04 -2.26; Ta 1.74 -0.06 2.23; Ta 1.74 -0.06 -2.23; Al -2.70 -0.97 0.00; Ta 0.17 2.55 2.20; Ta 0.17 2.55 -2.20"}, "the highest saddle, in r²SCAN": {"on a hop in which": "the guest moves 1.49 Å", "guest's nearest atoms' distances, Å": {"Al": [2.33, 2.53, 2.54, 2.99], "Ta": [2.55, 2.55]}, "guest's moment, μB": 0.0, "relaxation volume, Å³": 14.2, "atoms around the guest (x y z from it, Å)": "Al -2.02 -1.16 0.00; Al 2.51 -0.30 0.00; Al 0.96 2.35 0.00; Ta 0.97 0.58 2.29; Ta 0.97 0.58 -2.29; Al 0.91 -2.85 0.00; Al -2.03 2.27 0.00; Ta -0.64 -2.13 -2.21; Ta -0.64 -2.13 2.22; Ta -2.17 0.54 -2.22; Ta -2.17 0.54 2.22"}, "path": {"about": "Energies here are r²SCAN's with the quicker settings, over form A, which is the lowest with the final ones. These hops can be repeated without end, and each round advances the guest by 3.08 Å along [1 1 0] on average.", "forms": {"A": {"energy, eV": 0.0, "form": "The guest lies off the sites, 0.98 Å from the nearest. Empty or shared site: Al (1.0 Å from the guest). An atom of Al lies off the sites, 2.34 Å from the guest."}, "B": {"energy, eV": 0.49, "form": "The guest lies off the sites, 1.69 Å from the nearest."}}, "hops": [{"from": "A", "to": "B", "in which": "an atom of Al moves 1.3 Å", "top, eV": 0.51}, {"from": "B", "to": "A", "in which": "an atom of Al moves 1.3 Å", "top, eV": 0.51}, {"from": "A", "to": "A", "in which": "the guest moves 1.49 Å", "top, eV": 0.68}]}, "run_times": ["r²SCAN relaxation of the perfect supercell, in our DFT code (128 atoms): 80 s on 16 vCPUs (AMD EPYC).", "r²SCAN single points at the full cutoff, on the fine mesh with a search for lower electronic states, and on the coarse mesh, in our DFT code, 7 runs (128 to 129 atoms): 39 to 49 s each on one H100.", "single points in PBEsol, RPBE, optB86b-vdW, in our DFT code, 2 runs (128 to 129 atoms): 16 to 48 s each on one H100.", "relaxations of a reference crystal or molecule in each functional, in our DFT code, 10 runs (1 to 8 atoms): 6 to 70 s each on 8 vCPUs (AMD EPYC, AMD EPYC 9755).", "a search for forms and paths with the learned potential PET-OMat-S 1.0, which only proposes structures (129 atoms): 2,309 s on 8 vCPUs (AMD EPYC).", "a stretch of the search for the lowest path, which is many r²SCAN relaxations and elastic bands, in our DFT code (129 atoms): 671 s on one H100."]}